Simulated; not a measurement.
{"formula": "MgAu2O4", "space_group": "I4_1/a", "property": "effective masses", "method": {"name": "r²SCAN without spin–orbit coupling or phonons, as the bare bands' conductivity masses, averaged over each edge's carriers at 300 K", "program": "The DFT code and BoltzTraP2 26.3.1"}, "notes": ["A carrier's mass is the harmonic mean over directions.", "The distance to the next band is the least at one k-point, among the states within 0.1 eV of the edge.", "Spin–orbit coupling on its heavy atoms can change the masses markedly.", "The remaining notes are on the crystal's structure and ground state.", "In our tests on compounds of Rh, Ir, Pd, Pt or Au with oxygen or a halogen, the gap in r²SCAN was typically 30 to 50% narrower than HSE06's, which may itself be too wide.", "With spin–orbit coupling a gap in r²SCAN is usually too narrow, so it needn't be nearer the real one than the gap without."], "caution": "Some of these results are doubtful; see the notes after them.", "structure": {"origin_choice": 2, "cell": {"a": 5.697, "c": 10.212}, "sites": [["Mg", "4a", 0, 0.25, 0.125], ["Au", "8d", 0, 0, 0.5], ["O", "16f", 0.1852, 0.0607, 0.3351]], "relaxed_in": "r²SCAN", "starting_structure": "a guess, made by putting other elements into another crystal's structure, and relaxing or resizing it with learned potentials"}, "values": {"electron_mass_mₑ": 3.9, "electron_masses_by_direction_mₑ": {"in the ab plane": 3.6, "along c": 4.4}, "electron_density_of_states_mass_mₑ": 4.1, "effective_density_of_conduction_states_at_300_K_per_cm3": 2.1e+20, "conduction_bottom_at": "Γ", "distance_to_the_next_conduction_band_eV": 0.43, "hole_mass_mₑ": 0.9, "hole_masses_by_direction_mₑ": {"in the ab plane": 0.62, "along c": 12}, "hole_density_of_states_mass_mₑ": 4.8, "effective_density_of_valence_states_at_300_K_per_cm3": 2.6e+20, "valence_top_at": "Γ", "distance_to_the_next_valence_band_eV": 0.0}, "ground_state": {"method": "r²SCAN", "program": "dft", "energy_above_hull_meV_per_atom": 0, "magnetic_order": "none"}, "notes_on_the_results": {"notes": ["Two bands meet at the valence top."], "on_the_method": {"known_error": "We have no test on bands as narrow as its electrons', whose masses depend strongly on the functional, and whose real carriers often hop as small polarons."}}, "run_times": {"this_property": ["r²SCAN single point with band energies, 2 runs (14 atoms, 4×4×4 k-mesh): 7 s (bands at 2 k-points) and 9 s (bands at 48 k-points) on 4 vCPUs (AMD EPYC).", "r²SCAN single point with band energies, 5 runs (14 atoms, 4×4×4 k-mesh): from 11 s (bands at 261 k-points) to 14 s (bands at 255 k-points) on 16 vCPUs (AMD EPYC), summing to 60 s.", "BoltzTraP2, band interpolation and Boltzmann transport (14 atoms, 7 bands, 812 irreducible k-points): 39 s on 4 vCPUs (AMD EPYC).", "Together these used 20 vCPU-minutes."]}}